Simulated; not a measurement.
{"formula": "Pt2O2F3", "space_group": "C2/c", "property": "band gap", "method": {"name": "HSE06, without phonons or spin–orbit coupling", "program": "dft", "known_error": "We have no test on such magnets, and in our tests on 44 magnetic insulators of 3d metals HSE06 missed the measured gap by 0.7 eV on average."}, "notes": ["Whether the gap is direct is judged in the zone of the magnetic cell, which is twice as large as the crystal's primitive cell and folds its bands.", "HSE06 with spin–orbit coupling isn't set up here for magnets.", "Spin–orbit coupling, which is left out, may change this gap.", "The remaining notes are on the crystal's structure and ground state.", "Without a U, r²SCAN can turn an insulating oxide or halide with moments into a metal.", "r²SCAN can give a metal moments that are too large, or that the real one lacks, and can choose the wrong order."], "values": {"band_gap_eV": 0.1, "gap_type": "indirect", "least_direct_gap_eV": 0.66, "band_gap_with_spin_orbit_eV": null, "sizes_of_the_largest_moments_within_atomic_spheres_μB": {"Pt": 0.32}}, "structure": {"cell": {"a": 12.85, "b": 4.646, "c": 5.589, "beta": 98.97}, "sites": [["Pt", "8f", 0.1501, 0.2398, 0.294], ["O", "8f", 0.2005, 0.1054, 0.6356], ["F", "4e", 0, 0.0679, 0.25], ["F", "8f", 0.0964, 0.4098, 0.9568]], "relaxed_in": "r²SCAN", "starting_structure": "a guess, made by putting other elements into another crystal's structure, and relaxing or resizing it with learned potentials"}, "ground_state": {"method": "r²SCAN", "program": "dft", "energy_above_hull_meV_per_atom": 27, "band_gap_eV": 0.0, "band_gap_with_spin_orbit_eV": 0.0, "magnetic_order": "antiferromagnetic"}, "run_times": {"this_property": ["HSE06 single point with band energies, 2 runs (28 atoms, 50 k-points, spin-polarised): 85 s (bands at 5 k-points) and 92 s (bands at 9 k-points) on 32 vCPUs (AMD EPYC).", "PBEsol+U single point, 5 runs (28 atoms, 8 k-points, spin-polarised): 8 to 14 s each on 4 vCPUs (AMD EPYC), summing to 57 s.", "PBEsol+U search for the lowest filling of the orbitals (28 atoms, 8 k-points, spin-polarised, light settings): 2.7 min on 4 vCPUs (AMD EPYC).", "PBEsol+U single point (28 atoms, 8 k-points, spin-polarised): 21 s on 4 vCPUs (AMD EPYC).", "HSE06 single point with band energies (28 atoms, 50 k-points, bands at 9 k-points, spin-polarised): 10 min on 32 vCPUs (AMD EPYC).", "Together these used 7.2 vCPU-hours."]}}